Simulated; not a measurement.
{"property": "how strain changes a point defect's energies", "host": "rock-salt MgO", "formula": "MgO", "defect": "B on a site of Mg paired with B on a site of Mg", "symbol": "B_Mg–B_Mg", "method": "Plane-wave PAW DFT, in a supercell of 160 sites with one k-point away from Γ, Gaussian smearing of 0.01 eV and no symmetry, at 0 K and without vibrations, dispersion or spin–orbit coupling. Each charge starts from its own lowest site, structure and spin, which a search of many sites, rebonded shapes and random moves had found in r²SCAN and HSE06, without strain and with an older build. HSE06 relaxed the atoms to 0.005 eV/Å without strain, and to 0.01 at each strain of the series. DD-r²SCAN and r²SCAN each moved the atoms again, without strain. Each method has its own lattice and elastic constants, and its cutoff's middle is 510 eV in HSE06, 570 eV in DD-r²SCAN and 570 eV in r²SCAN. DD-r²SCAN is a dielectric-dependent global hybrid on r²SCAN, whose 33.3% of exact exchange is the inverse of r²SCAN's optical permittivity. G₀W₀ gives only the slope of the host's gap, on r²SCAN's orbitals and lattice and among 6×6×6 k-points. Each relaxed cell was searched for lower electronic states, with an open shell's net spin held. A strained one starts from the unstrained structure and magnetic order, so another form may come lower under strain. Dipoles come from the stress less the perfect supercell's, averaged over the defect's own symmetry. Charged formation energies have Kumagai and Oba's correction, with r²SCAN's static permittivity and its slope in the strain. Their dipoles take the band edge's own slope, in place of the program's estimated offset.", "known_error": "Against measurements, and as a share of their mean size, HSE06 missed the volumes of 12 dopants in Si, Ge, GaAs and diamond by 20% on average, the pressure shifts of 16 levels in Si, Ge, GaAs and InP by 19%, and the traceless dipoles of 6 defects in Si and diamond by 26%, with every clear sign right. Most of those levels' shifts are largely the band's own. No other host was checked, and so no oxide or nitride.", "definitions": "Strain and stress are positive in tension. The conventional cell's a lies along x and its b in the plane of x and y, and tensors are listed as xx, yy, zz, yz, xz and xy. The elastic dipole is minus the formation energy's slope in the strain, with the atoms' chemical potentials fixed. The relaxation volume is that energy's slope in the pressure, where 1 Å³ is 6.24 meV/GPa. It's the crystal's change of volume at a fixed number of sites. An atom's listed neighbours are only its nearest, and may leave out bonds that are over about a tenth longer. A charged defect's values depend on where its electrons go, and have the Fermi level tied to the valence band's top unless they name the conduction band. Where a strain splits either edge, dipoles and slopes take its mean, while the series takes the highest valence state and the lowest conduction one. Under biaxial strain the crystal is a film on the named plane with a free face, and under uniaxial stress a bar along the named direction with free sides, both by linear elasticity. Slopes are for the printed orientation under each equivalent plane or direction. The series takes at each sign the one that lowers the energy most, as if the defect could turn. Each charge is oriented and turned by itself, so the difference of two charges' printed slopes needn't be a level's.", "notes": ["All the methods share a supercell and k-point that needn't have the host's symmetry. Where an unpaired electron has nearly equal orbitals to choose from, that can pick one or turn the dipole."], "host_crystal": {"space_group": "Fm-3m", "a_b_c_Å": {"HSE06": [4.202, 4.202, 4.202], "DD-r²SCAN": [4.166, 4.166, 4.166], "r²SCAN": [4.204, 4.204, 4.204]}, "volume_per_atom_Å3": {"HSE06": 9.27, "DD-r²SCAN": 9.04, "r²SCAN": 9.29}, "bulk_modulus_GPa": {"HSE06": 167, "DD-r²SCAN": 181, "r²SCAN": 167}, "elastic_constants_in_HSE06_GPa": {"C11": 306, "C12": 97, "C44": 155}, "band_gap_eV": {"HSE06": 6.55, "DD-r²SCAN": 8.94, "r²SCAN": 5.69}, "gap_under_pressure_meV_per_GPa": {"HSE06": 64.5, "DD-r²SCAN": 64.7, "r²SCAN": 61.2, "G₀W₀": 73.0}, "dipole_to_add_per_unit_charge_for_the_conduction_band_in_HSE06_eV": [10.8, 10.8, 10.8, 0.0, 0.0, 0.0]}, "states": [{"charge": 2, "net_spin_μB": 0, "structure_in_HSE06": {"point_group_within_0.1_Å": "-1", "in_words": "One B lies between the sites, with 3 O at 1.38 to 1.41 Å. A second has the same distances. A site of Mg, which in the perfect crystal has 6 neighbours at a mean 2.10 Å, is empty, with 3 O at 1.74 to 1.84 Å and 3 O at 2.23 to 2.33 Å from its middle. A site of Mg, which in the perfect crystal has 6 neighbours at a mean 2.10 Å, is empty, with 3 O at 1.74 to 1.84 Å and 3 O at 2.22 to 2.33 Å from its middle. The host's other largest moves are O by 0.38 Å, O by 0.38 Å, O by 0.38 Å and O by 0.38 Å.", "nearest_atoms_Å": ["B -0.50 1.64 -0.52", "B 0.50 -1.64 0.52", "O -0.74 -1.26 0.08", "O 0.74 1.26 -0.08", "O -1.00 2.88 -0.09", "O -0.97 1.13 -1.74", "O 1.00 -2.88 0.09", "O 0.97 -1.13 1.74", "O -3.28 1.03 0.01", "O 1.06 -1.03 -2.22", "O -1.06 1.03 2.23", "O 3.28 -1.03 -0.01"]}, "Bader_charges_and_volumes_in_HSE06": "B +2.40 e and 1.6 Å³; B +2.40 e and 1.6 Å³; the perfect host's Mg +1.74 e and 4.5 Å³; the perfect host's O -1.74 e and 14.1 Å³", "elastic_dipole_eV": {"HSE06": [8.0, 6.1, 6.6, -5.5, -4.4, 1.8], "DD-r²SCAN": [7.3, 5.6, 6.1, -5.7, -4.6, 2.0], "r²SCAN": [7.6, 5.8, 6.4, -5.5, -4.4, 1.9]}, "relaxation_volume_Å3": {"HSE06": 6.6, "DD-r²SCAN": 5.6, "r²SCAN": 6.4}, "relaxation_volume_with_the_Fermi_level_at_the_conduction_band_Å3": {"HSE06": 27.3, "DD-r²SCAN": 26.3, "r²SCAN": 26.0}, "slopes_of_the_formation_energy": {"meV_per_%_of_biaxial_strain": {"(0 0 1)": {"HSE06": -98, "DD-r²SCAN": -93, "r²SCAN": -96}, "(0 1 0)": {"HSE06": -107, "DD-r²SCAN": -101, "r²SCAN": -104}, "(1 0 0)": {"HSE06": -77, "DD-r²SCAN": -72, "r²SCAN": -75}}, "meV_per_%_of_strain_under_uniaxial_stress": {"[1 1 0]": {"HSE06": -66, "DD-r²SCAN": -65, "r²SCAN": -65}, "[1 -1 0]": {"HSE06": -28, "DD-r²SCAN": -22, "r²SCAN": -26}, "[1 0 -1]": {"HSE06": -97, "DD-r²SCAN": -96, "r²SCAN": -95}, "[0 1 1]": {"HSE06": 21, "DD-r²SCAN": 27, "r²SCAN": 21}, "[1 0 1]": {"HSE06": -6, "DD-r²SCAN": 1, "r²SCAN": -4}, "[0 1 -1]": {"HSE06": -94, "DD-r²SCAN": -94, "r²SCAN": -93}}}}, {"charge": 0, "net_spin_μB": 0, "structure_in_HSE06": {"point_group_within_0.1_Å": "2", "in_words": "One B has 3 O at 1.49 to 1.59 Å and 1 B at 1.62 Å, and lies 0.81 Å from a site of Mg, which in the perfect crystal has 6 neighbours at a mean 2.10 Å. A second has the same distances. A site of Mg, which in the perfect crystal has 6 neighbours at a mean 2.10 Å, is empty, with 4 O at 2.22 to 2.23 Å and 2 O at 2.38 Å from its middle. The host's other largest moves are O by 0.36 Å and O by 0.36 Å.", "nearest_atoms_Å": ["B 0.45 1.18 0.22", "B -0.45 0.22 1.18", "O 0.16 0.98 -1.23", "O -0.16 -1.23 0.97", "O 1.96 0.86 0.56", "O -0.14 0.60 2.69", "O -1.96 0.56 0.86", "O 0.14 2.69 0.60", "O -2.22 -1.39 -1.36", "O 0.02 -1.37 -3.62", "O 0.00 -3.62 -1.37", "O 2.23 -1.37 -1.39"]}, "Bader_charges_and_volumes_in_HSE06": "B +1.55 e and 3.3 Å³; B +1.55 e and 3.3 Å³", "elastic_dipole_eV": {"HSE06": [2.6, 3.3, 3.3, -6.3, -9.7, 9.7], "DD-r²SCAN": [2.6, 3.4, 3.4, -6.6, -10.2, 10.2], "r²SCAN": [2.5, 3.2, 3.2, -6.3, -9.7, 9.7]}, "relaxation_volume_Å3": {"HSE06": 2.9, "DD-r²SCAN": 2.8, "r²SCAN": 2.9}, "slopes_of_the_formation_energy": {"meV_per_%_of_biaxial_strain": {"(0 0 1), (0 1 0)": {"HSE06": -38, "DD-r²SCAN": -39, "r²SCAN": -38}, "(1 0 0)": {"HSE06": -49, "DD-r²SCAN": -51, "r²SCAN": -48}}, "meV_per_%_of_strain_under_uniaxial_stress": {"[1 1 0], [1 0 -1]": {"HSE06": -120, "DD-r²SCAN": -127, "r²SCAN": -120}, "[1 -1 0], [1 0 1]": {"HSE06": 84, "DD-r²SCAN": 90, "r²SCAN": 84}, "[0 1 1]": {"HSE06": 42, "DD-r²SCAN": 46, "r²SCAN": 44}, "[0 1 -1]": {"HSE06": -89, "DD-r²SCAN": -94, "r²SCAN": -89}}}}, {"charge": -1, "net_spin_μB": 1, "structure_in_HSE06": {"point_group_within_0.04_Å": "m", "in_words": "One B has 2 O at 1.44 to 1.50 Å and 1 B at 1.55 Å, and lies 0.78 Å from a site of Mg, which in the perfect crystal has 6 neighbours at a mean 2.10 Å. A second has the same distances. A site of Mg, which in the perfect crystal has 6 neighbours at a mean 2.10 Å, is empty, with 4 O at 2.21 to 2.24 Å and 2 O at 2.40 to 2.41 Å from its middle. The host's other largest moves are O by 0.33 Å, O by 0.33 Å, O by 0.32 Å and O by 0.32 Å. The largest moments, in μB, are 0.25 on B and 0.25 on B.", "nearest_atoms_Å": ["B 0.15 1.25 0.00", "B 1.25 0.15 0.00", "O -1.26 1.00 0.00", "O 1.00 -1.26 0.00", "O 0.56 2.70 0.00", "O 2.70 0.56 0.00", "O -1.38 -3.62 -0.01", "O -3.62 -1.37 -0.01", "O -1.38 -1.38 -2.24", "O -1.38 -1.38 2.24", "O 0.70 0.70 -2.42", "O 0.70 0.70 2.42"]}, "elastic_dipole_eV": {"HSE06": [5.0, 5.0, 24.0, 0.1, 0.1, -8.6], "DD-r²SCAN": [5.1, 5.1, 25.8, 0.1, 0.1, -9.1], "r²SCAN": [4.5, 4.5, 23.8, 0.1, 0.1, -8.7]}, "relaxation_volume_Å3": {"HSE06": 10.9, "DD-r²SCAN": 10.6, "r²SCAN": 10.5}, "relaxation_volume_with_the_Fermi_level_at_the_conduction_band_Å3": {"HSE06": 0.5, "DD-r²SCAN": 0.3, "r²SCAN": 0.7}, "slopes_of_the_formation_energy": {"meV_per_%_of_biaxial_strain": {"(0 0 1)": {"HSE06": 54, "DD-r²SCAN": 54, "r²SCAN": 56}, "(0 1 0), (1 0 0)": {"HSE06": -258, "DD-r²SCAN": -278, "r²SCAN": -255}}, "meV_per_%_of_strain_under_uniaxial_stress": {"[1 1 0]": {"HSE06": 116, "DD-r²SCAN": 121, "r²SCAN": 118}, "[1 -1 0]": {"HSE06": -65, "DD-r²SCAN": -71, "r²SCAN": -65}, "[1 0 -1], [0 1 -1]": {"HSE06": -122, "DD-r²SCAN": -129, "r²SCAN": -120}, "[0 1 1], [1 0 1]": {"HSE06": -124, "DD-r²SCAN": -132, "r²SCAN": -123}}}}], "levels": [{"transition": "(+2/0)", "above_the_valence_band_eV": {"HSE06": 3.71, "DD-r²SCAN": 4.84, "r²SCAN": 2.89}, "growth_of_its_distance_from_the_valence_band_meV_per_GPa": {"HSE06": -12, "DD-r²SCAN": -9, "r²SCAN": -11}, "growth_of_its_distance_from_the_conduction_band_meV_per_GPa": {"HSE06": 76, "DD-r²SCAN": 74, "r²SCAN": 72}}, {"transition": "(0/-1)", "above_the_valence_band_eV": {"HSE06": 6.3, "DD-r²SCAN": 7.58, "r²SCAN": 5.37}, "growth_of_its_distance_from_the_valence_band_meV_per_GPa": {"HSE06": 50, "DD-r²SCAN": 49, "r²SCAN": 48}, "growth_of_its_distance_from_the_conduction_band_meV_per_GPa": {"HSE06": 15, "DD-r²SCAN": 16, "r²SCAN": 13}}], "agreement_of_the_methods": "Each of the defect's volumes and slopes has 3 methods. Of the 29 that aren't close to zero, they agree on every sign, and their range is a median 6% of the largest size. They agree on the order of the charges' volumes.", "series_in_HSE06": {"hydrostatic_pressure": {"volume_change_%": [-1.5, 0.0, 1.5], "pressure_GPa": [2.59, 0.0, -2.42], "band_gap_eV": [6.718, 6.554, 6.395], "charge_+2": {"change_in_formation_energy_meV": [97, 0, -108], "the_same_at_the_conduction_band_meV": [424, 0, -427], "mean_distance_from_B_to_its_3_nearest_O_Å": [1.395, 1.396, 1.396]}, "charge_0": {"change_in_formation_energy_meV": [43, 0, -49], "mean_distance_from_B_to_its_3_nearest_O_Å": [1.554, 1.557, 1.559]}, "charge_-1": {"change_in_formation_energy_meV": [166, 0, -170], "mean_distance_from_B_to_its_2_nearest_O_Å": [1.469, 1.47, 1.472]}, "(+2/0)_above_the_valence_band_eV": [3.685, 3.712, 3.741], "(0/-1)_above_the_valence_band_eV": [6.421, 6.298, 6.177]}, "biaxial_strain_on_(0 0 1)_unless_another_is_named": {"strain_%": [-2.0, -1.0, 0.0, 1.0, 2.0], "stress_GPa": [-7.76, -3.63, 0.0, 3.2, 6.02], "volume_change_per_unit_strain": 1.36, "band_gap_eV": [6.792, 6.671, 6.554, 6.392, 6.232], "rise_of_the_valence_top_beyond_its_mean_slope_meV": [51, 29, 0, 15, 28], "charge_+2": {"plane": ["(1 0 0)", "(1 0 0)", null, "(0 1 0)", "(0 1 0)"], "change_in_formation_energy_meV": [176, 113, 0, -92, -221], "the_same_at_the_conduction_band_meV": [651, 346, 0, -417, -866], "mean_distance_from_B_to_its_3_nearest_O_Å": [1.394, 1.395, 1.396, 1.396, 1.396]}, "charge_0": {"plane": ["(0 0 1)", "(0 0 1)", null, "(1 0 0)", "(1 0 0)"], "change_in_formation_energy_meV": [24, 25, 0, -63, -153], "mean_distance_from_B_to_its_3_nearest_O_Å": [1.55, 1.554, 1.557, 1.558, 1.559]}, "charge_-1": {"plane": ["(0 0 1)", "(0 0 1)", null, "(0 1 0)", "(0 1 0)"], "change_in_formation_energy_meV": [-193, -93, 0, -281, -573], "mean_distance_from_B_to_its_2_nearest_O_Å": [1.461, 1.466, 1.47, 1.47, 1.47]}, "(+2/0)_above_the_valence_band_eV": [3.635, 3.668, 3.712, 3.727, 3.746], "(0/-1)_above_the_valence_band_eV": [6.082, 6.181, 6.298, 6.08, 5.878]}, "uniaxial_stress_along_[1 1 0]_unless_another_is_named": {"strain_%": [-1.0, 0.0, 1.0], "stress_GPa": [-3.36, 0.0, 3.15], "volume_change_per_unit_strain": 0.65, "band_gap_eV": [6.59, 6.554, 6.438], "rise_of_the_valence_top_beyond_its_mean_slope_meV": [33, 0, 45], "charge_+2": {"direction": ["[0 1 1]", null, "[1 0 -1]"], "change_in_formation_energy_meV": [34, 0, -11], "the_same_at_the_conduction_band_meV": [105, 0, -244], "mean_distance_from_B_to_its_3_nearest_O_Å": [1.395, 1.396, 1.395]}, "charge_0": {"direction": ["[1 -1 0]", null, "[1 1 0]"], "change_in_formation_energy_meV": [-90, 0, -122], "mean_distance_from_B_to_its_3_nearest_O_Å": [1.554, 1.557, 1.557]}, "charge_-1": {"direction": ["[1 1 0]", null, "[0 1 1]"], "change_in_formation_energy_meV": [-156, 0, -177], "mean_distance_from_B_to_its_2_nearest_O_Å": [1.468, 1.47, 1.47]}, "(+2/0)_above_the_valence_band_eV": [3.65, 3.712, 3.656], "(0/-1)_above_the_valence_band_eV": [6.232, 6.298, 6.243]}}, "run_times": ["HSE06 relaxation and search for lower states of the perfect supercell, in the DFT code (160 atoms): 27 s on one H100.", "HSE06 relaxation and search for lower states, in the DFT code, 3 runs (160 atoms): 904 to 1,706 s each on 16 vCPUs (Intel Xeon).", "HSE06 relaxations and searches for lower states under strain of the perfect supercell, in the DFT code, 2 runs (160 atoms): 40 to 42 s each on one H100.", "HSE06 relaxations and searches for lower states under strain of the perfect supercell, in the DFT code, 6 runs (160 atoms): 38 to 85 s each on one H200.", "HSE06 relaxations and searches for lower states under strain, in the DFT code, 3 runs (160 atoms): 7,572 to 17,002 s each on 16 vCPUs (Intel Xeon).", "DD-r²SCAN relaxation and search for lower states of the perfect supercell, in the DFT code (160 atoms): 33 s on one H200.", "DD-r²SCAN relaxation and search for lower states, in the DFT code, 3 runs (160 atoms): 35 to 48 s each on one H100.", "r²SCAN relaxation and search for lower states of the perfect supercell, in the DFT code (160 atoms): 104 s on 8 vCPUs (AMD EPYC).", "r²SCAN relaxation and search for lower states, in the DFT code, 3 runs (160 atoms): 99 to 819 s each on 8 vCPUs (AMD EPYC, Intel Xeon)."]}